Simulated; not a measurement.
{"formula": "Pt4Cu3Ga", "space_group": "I4/mmm", "property": "orbital make-up of the electronic states", "method": {"name": "r²SCAN, with Löwdin's projections of the states", "program": "our DFT code", "known_error": "In our tests on 61 crystals, our DFT code and VASP agreed within 0.05 eV on a centre and 1 point on a share nine times in ten, but another choice of orbitals often changes a share by 10 to 60% of itself, and typically moves a centre by 0.1 eV, or by 0.3 for an early metal's d and 0.7 for a metal's p."}, "notes": ["Our DFT code projects the states on free atoms' orbitals, made orthogonal by Löwdin's method, and our own script averages over energy, so counts and shares are approximate.", "A shell's centre is the mean energy of the middle 80% of its filled states, over all its element's atoms, and its marks are the means around their 10% and 90% points. Its count includes its share of the bonds, so a formally empty shell has one too.", "Energies are from the Fermi level, and states are counted down to −12 eV, or −17 for Ga 4s and Ga 4p. A shell may have gaps between its marks, so its centre is a mean and needn't be a level. Weight in a distant band can pull a mark far out, and the centre too.", "Densities of states are of both spins, and are converged to about 5%, except beside narrow peaks and in dips. Those at the Fermi level are averaged over about 0.1 eV, so beside a steep edge they take in its tail.", "The rest of the states lies in shells that aren't named, such as most elements' outer s, or in no orbital, as between the atoms. Most metals' empty p shells aren't projected on, so their neighbours' counts and shares take in part of that weight.", "These states are calculated without spin–orbit coupling, which would split Pt 5d."], "caution": "The crystal's structure or ground state is in some doubt; see the notes after the results.", "values": {"filled_shells": {"Pt 5d": {"electrons_per_atom": 9.1, "centre_eV": -3.23, "lower_mark_eV": -5.6, "upper_mark_eV": -0.9}, "Cu 3d": {"electrons_per_atom": 9.7, "centre_eV": -2.41, "lower_mark_eV": -4.3, "upper_mark_eV": -1.0}, "Ga 4s": {"electrons_per_atom": 1.2, "centre_eV": -7.5, "lower_mark_eV": -9.9, "upper_mark_eV": -1.6}, "Ga 4p": {"electrons_per_atom": 2.3, "centre_eV": -4.82, "lower_mark_eV": -7.5, "upper_mark_eV": -1.5}}, "states_at_the_fermi_level_per_eV_per_atom": 0.37, "mean_states_per_eV_per_atom_in_ranges_from_the_fermi_level": {"−1.5 to 0 eV": 1.25, "−0.3 to 0 eV": 0.38, "0 to 0.3 eV": 0.32, "0 to 1.5 eV": 0.25}, "shares_at_the_fermi_level_percent": {"Pt 5d": 46, "Cu 3d": 23, "Ga 4p": 8, "Ga 4s": 2, "the rest": 20}, "states_at_the_fermi_level_per_eV_per_atom_of_its_element": {"Pt 5d": 0.34, "Cu 3d": 0.22, "Ga 4s": 0.066, "Ga 4p": 0.24}}, "structure": {"cell": {"a": 3.981, "c": 13.802}, "sites": [["Pt", "8g", 0, 0.5, 0.1244], ["Cu", "2a", 0, 0, 0], ["Cu", "4e", 0, 0, 0.2493], ["Ga", "2b", 0, 0, 0.5]], "relaxed_in": "r²SCAN", "starting_structure": "a guess, made by putting other elements into another crystal's structure, and relaxing or resizing it with learned potentials"}, "ground_state": {"method": "r²SCAN", "program": "our DFT code", "energy_above_hull_meV_per_atom": 0, "magnetic_order": "none"}, "notes_on_the_results": {"notes": ["Within 1.5 eV of the Fermi level the density of states, per eV and atom and averaged over about 0.1 eV, is highest (2.16) at the lower end of that range. Within 1.5 eV of the Fermi level it is lowest (0.20) at +0.95 eV.", "The remaining notes are on the crystal's structure and ground state.", "Learned potentials relaxed some other structures of this formula and put them higher, and DFT didn't calculate them, so one may still be lower."]}, "run_times": {"this_property": ["Our DFT code, r²SCAN single point with density of states (8 atoms, 9×9×9 k-mesh, 17×17×17 k-mesh for the density of states): 22 s on 16 vCPUs (AMD EPYC)."]}}